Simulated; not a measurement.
{"property": "local vibrational modes of a defect", "host": "4H-SiC", "formula": "SiC", "defect": "S on a site of C paired with an interstitial O", "symbol": "S_C–O_i", "charge": "0", "space_group_of_the_host": "P6_3mc", "series": ["Local modes of an interstitial O paired with another defect, in 4H-SiC", "Local modes of S_C–O_i in 4H-SiC, by charge", "Local modes of S_C–O_i(0) across hosts"], "method": "Every value is calculated by DFT, and not measured, in the plane-wave PAW program VASP 6.6.1, and is in the meta-GGA r²SCAN unless it's under another method's name. The cell has 96 sites, on the lattice of r²SCAN in our DFT code, with one mean-value k-point, a cutoff of 500 eV and the PAW files C_GW_new, O_GW_new, S_GW and Si. Each run began with a rough one in PBEsol. The form and spin that it starts from were the lowest at this charge in HSE06, in a search of many sites, shapes and spins in our DFT code, on an earlier build, in which this charge is stable for some Fermi levels. That leaves out states whose carrier spreads into the host's bands. Such a search misses a lower form in about 4% of cases. r²SCAN relaxed that start, and moved the light atom (O#1) by ±0.02 Å along three axes. The other force constants began as the perfect supercell's in r²SCAN, with guessed springs for new bonds. Those that a local mode needs were then calculated, by further moves along it, until at least 95% of it lay along calculated moves. That analysis is by our own code. To compare methods, the screened hybrid HSE06 and the GGAs PBEsol and RPBE were each set to relax the defect in that cell, and to move it there along the highest of those modes, up to three (only the highest of a degenerate set), allowing for a small change in their shape. All keep that one lattice. Each method's own would change its values. There is no dispersion term, spin–orbit coupling, temperature or zero-point expansion of the lattice.", "lab_check": "For modes of heavier atoms, r²SCAN passed a check against 45 measured lines in semiconductors, with none in an oxide. It found no mode for one. Its harmonic values of the rest were 2.0% off on average and 9% at worst, and its changes between defects in one host were 8% off, with the right sign in 269 of the 270 that were over 3%. HSE06 was about 2% off, and PBEsol and RPBE 3 to 4% too low. Over both H and heavier atoms, 45 isotope shifts were 4.6% off. Most of the measured lines were read in abstracts, reviews and tables, and no mode in a gap of the host's bands was among them.", "known_error": "In 95 defects in oxides, nitrides and other crystals with wide gaps, a cell of about twice this size changed local modes by 0.5% on average and 2.6% at most, but for one that relaxed otherwise. A 2×2×2 k-mesh changed those of about 120 defects by 0.2% on average and 3% at most. Harder PAW files at 950 eV changed 115 defects' modes by 0.5% on average and 7% at most. Moving every atom changed three defects' by at most 0.2%. A mode near a band's edge can count as local in one cell and not in another, and one can be missed if it's weakly localised, above all in a gap, or if it lies mostly on a displaced neighbour. Under 1,000 cm⁻¹ HSE06's values, which come from its forces, are now and then rough. ", "definitions": "A local mode here lies outside the perfect crystal's phonon bands (over 1% above their top, or in a gap and 2.5% clear of them), and has at least 30% of its kinetic energy on the light atoms and their neighbours. The defect's other atoms may have modes of their own, which are given apart, and only where they were calculated and lie over 2% above the bands. The point group is that of the atoms within about 3 Å of the defect, to 0.05 Å. Modes that it makes degenerate are given as one, at their mean, since the cell's shape and its k-points can split them, and can lower the point group too. Wavenumbers are harmonic unless they're called anharmonic, and are for each element's commonest isotope. Whether a mode shows in infrared absorption or Raman scattering isn't calculated. A light atom's force constants and own wavenumbers are with every other atom held, along its three principal axes, and aren't lines of a spectrum. Its quartiles are those of the wavenumbers among which its kinetic energy along that axis is shared once all atoms move. Inside the host's bands these are rough, since they rest mostly on the perfect crystal's force constants, and are no sharp lines. A small v is a vacancy.", "notes": ["In the search r²SCAN preferred a somewhat different structure, so in r²SCAN this one may be metastable."], "structure_in_r²SCAN": {"shape": "One O lies between the sites, with 3 Si at 1.73 to 1.76 Å. One S lies 0.31 Å from a 4-fold site of C, with 4 Si at 2.07 to 2.27 Å and 1 O at 2.28 Å. Those two atoms are 2.28 Å apart.", "point_group": "Cs", "atoms_Å": {"O#1": "0.000 0.000 0.000", "Si#2": "-0.252 -1.696 -0.264", "Si#3": "1.345 1.067 -0.265", "Si#4": "-1.494 0.862 -0.348", "S#5": "1.711 -0.986 -1.147", "C#6": "-1.781 -0.933 -1.065", "C#7": "-0.080 2.011 -1.063"}, "largest_force_left_eV/Å": 0.007}, "electrons_in_r²SCAN": {"net_spin_μB": 0, "least_gap_within_one_spin_at_the_k_point_eV": 2.84, "energies_of_other_net_spins_above_it_unrelaxed_eV": {"2 μB": 2.86}}, "top_of_the_host's_phonon_bands_in_r²SCAN": "956 cm⁻¹, from the force constants of a perfect cell of 160 sites. Those lack the long-range field of the longest longitudinal optical waves, which may lie higher, or in a gap. Without that field a gap among the optical bands can also close, and a mode in it then isn't listed.", "local_modes": [{"r²SCAN_wavenumber_cm⁻¹": 1001, "degeneracy": 1, "lies": "5% above the host's phonon bands, but so near them that the longest longitudinal optical waves, which the cell lacks, may reach it", "shares_of_its_kinetic_energy": {"C#7": 0.29, "O#1": 0.28, "C#6": 0.27}, "moves_for_a_longest_of_1": {"O#1": "0.42 0.75 0.00", "Si#2": "0.03 -0.13 -0.01", "Si#3": "-0.13 -0.03 0.01", "Si#4": "0.03 0.04 0.00", "C#6": "-0.85 -0.36 -0.27", "C#7": "0.12 -0.96 0.26"}, "changes_of_bonds_with_those_moves": {"O#1–Si#2": 0.92, "O#1–Si#3": -0.91}, "direction_of_O#1's_move": "90° from the c axis", "isotopes_in_r²SCAN": [{"change": "¹⁸O in place of ¹⁶O at O#1", "wavenumber_cm⁻¹": 986, "shift_cm⁻¹": -14.2}], "by_method_cm⁻¹": {"r²SCAN": 1001, "HSE06": 1003, "PBEsol": 972, "RPBE": 977}, "methods'_range_as_%_of_their_mean": 3.1}, {"r²SCAN_wavenumber_cm⁻¹": 696, "degeneracy": 1, "lies": "in the gap between the host's phonon bands, from 627 to 740 cm⁻¹", "shares_of_its_kinetic_energy": {"O#1": 0.27, "C#7": 0.11, "C#6": 0.1, "Si#2": 0.05, "Si#3": 0.05, "Si#4": 0.03}, "moves_for_a_longest_of_1": {"O#1": "-0.54 -0.84 0.01", "Si#2": "0.15 0.25 -0.12", "Si#3": "0.15 0.24 0.13", "Si#4": "0.15 0.22 0.00", "S#5": "-0.05 -0.10 -0.01", "C#6": "-0.21 -0.50 -0.44", "C#7": "-0.40 -0.40 0.47"}, "changes_of_bonds_with_those_moves": {"O#1–Si#2": -1.15, "O#1–Si#3": 1.18}, "direction_of_O#1's_move": "90° from the c axis", "isotopes_in_r²SCAN": [{"change": "¹⁸O in place of ¹⁶O at O#1", "wavenumber_cm⁻¹": 686, "shift_cm⁻¹": -9.8}], "by_method_cm⁻¹": {"r²SCAN": 696, "HSE06": 702, "PBEsol": 687, "RPBE": 688}, "methods'_range_as_%_of_their_mean": 2.2}], "light_atoms_in_r²SCAN": [{"atom": "O#1", "neighbours_Å": {"Si#2": 1.734, "Si#3": 1.736, "Si#4": 1.759}, "principal_axes": [{"axis": "-0.49 -0.87 0.00", "force_constant_eV/Å²": 35.0, "own_wavenumber_cm⁻¹": 772, "quartiles_cm⁻¹": [670, 700, 1000]}, {"axis": "-0.87 0.49 0.00", "force_constant_eV/Å²": 27.7, "own_wavenumber_cm⁻¹": 686, "quartiles_cm⁻¹": [530, 660, 780]}, {"axis": "0.00 0.00 1.00", "force_constant_eV/Å²": 11.7, "own_wavenumber_cm⁻¹": 446, "quartiles_cm⁻¹": [290, 370, 500]}]}], "bonds_by_method_Å": {"mean from O#1 to Si#2, Si#3 and Si#4": {"r²SCAN": 1.743, "HSE06": 1.743, "PBEsol": 1.754, "RPBE": 1.757}}, "host_crystal": {"primitive_cell_Å": ["3.0779 0.0000 0.0000", "-1.5390 2.6655 0.0000", "0.0000 0.0000 10.0772"], "supercell_matrices": {"96 sites": [[4, 2, 0], [-2, 2, 0], [1, 2, 1]]}}, "run_times": ["r²SCAN relaxation, force constants and local modes, in VASP, in the small cell (97 atoms): 2,653 s on 16 vCPUs (Intel Xeon).", "HSE06 relaxation and displacements, in VASP, in the small cell (97 atoms): 1,226 s on 32 vCPUs (AMD EPYC).", "PBEsol relaxation and displacements, in VASP, in the small cell (97 atoms): 265 s on 16 vCPUs (AMD EPYC).", "RPBE relaxation and displacements, in VASP, in the small cell (97 atoms): 315 s on 16 vCPUs (AMD EPYC).", "r²SCAN single point at another spin, in VASP, in the small cell (97 atoms): 202 s on 16 vCPUs (Intel Xeon)."]}